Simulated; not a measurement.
{"property": "nucleation of a metal on a surface: a small cluster", "metal": "Ir", "atoms": 3, "substrate": "α-cristobalite SiO₂(101) with 4.9 Si–H per nm²", "series": ["Ir clusters on α-cristobalite SiO₂(101) with 4.9 Si–H per nm², by the number of atoms", "Clusters of 3 atoms on α-cristobalite SiO₂(101) with 4.9 Si–H per nm², by the metal", "Clusters of 3 Ir atoms, by the substrate"], "slab": "The slab was cut from the bulk crystal, with two sheets of tetrahedra. Its lowest layers are held at the bulk's places, and their cut bonds are capped with H. Its top was annealed with the learned potential PET-MAD-S 1.6, and r²SCAN+rVV10 then chose among several forms. Its cell has 104 atoms.", "method": "Plane-wave PAW DFT, with a dipole correction, a 2×2 k-mesh and 0.03 eV of Gaussian smearing, from which the energies are extrapolated to none. r²SCAN+rVV10 (cutoff 570 eV) chose the structures. PBEsol (510 eV) and rev-vdW-DF2 (510 eV) relaxed those again wherever they give a value, with no wider search. All are on r²SCAN+rVV10's lattice. In the DFT code each final energy had a search for lower electronic states with collinear spins, which doesn't try every magnetic order. There is no spin–orbit, zero-point or thermal term, and no vibrations were calculated. The free atom is in each method's lowest state, which needn't be the real atom's.", "search": "The learned potentials PET-MAD-S v1.6.0 and PET-OMat-S v1.0.0 (with D3) and a third one relaxed 530 random, grown and altered starts, and any that split or came within 4.3 Å of its periodic image was dropped. r²SCAN+rVV10 at 450 eV on a 1×1 k-mesh shifted off Γ began to relax 9 of their low structures, and went on with 3, of which 2 had the full settings. A potential also chose some of the relaxations' steps, but every structure here ends on DFT's own forces (at most 0.06 eV/Å, or 0.08 in the other relaxed methods).", "definitions": "On the learned potentials most of this metal's clusters break bonds of this surface, so flat and heaped ones aren't compared. The energies are of the lowest structure that was met by relaxing clusters onto the surface, and include any reaction, so the binding against free atoms is only a lower bound. A positive binding is a gain.", "known_errors": "This method missed our own marks against measurements. In r²SCAN+rVV10, dimers' binding on metals had a median error of 47% (0.09 eV; always guessing the measured median gives 34%), too strong in 6 of 14, with the right sign in 10 of 11 changes over 0.1 eV. Lone atoms' binding, nearly all on metals, had a median error of 26% (0.53 eV; always guessing the measured median gives 15%), too strong in 21 of 26, with the right sign in 48 of 62 changes over 0.1 eV. Whether the flat cluster of six is the lower gave the observed wetting in 50 of 59 pairs, and wrongly said 'wets' in 9 and 'does not wet' in 0, while guessing that metals alone are wetted gets 50. No nitride, silica or passivated face was among these. A search of twice the effort from another seed, on 5 random pairs of this sort, ended over 0.1 eV lower for 3 of 10 structures and as much higher for 1 (by at most 0.6 eV, or 4% of that one's binding against free atoms).", "doubts": ["Some of these results are doubtful; see the notes after them."], "energies_eV": {"binding per atom, against lone adatoms": {"r²SCAN+rVV10": 1.5, "PBEsol": 1.76, "rev-vdW-DF2": 1.67}, "energy per atom over the bulk metal": {"r²SCAN+rVV10": 2.53, "PBEsol": 2.48, "rev-vdW-DF2": 2.48}, "binding per atom, against free atoms": {"r²SCAN+rVV10": 5.04, "PBEsol": 5.89, "rev-vdW-DF2": 5.23}}, "agreement_on_the_sign": {"binding per atom, against lone adatoms": "all 3 methods agree"}, "structures_in_r²SCAN+rVV10": {"surface_cell_ang": [[12.86, 0.0], [-2.05, 12.69]], "lowest": {"shape": "a line", "distances_between_neighbours_ang": [2.43, 2.43], "each_atom's_nearest_in_the_slab_ang": ["H 1.56, Si 2.24, O 2.45", "H 1.54, Si 2.26", "H 1.56, Si 2.24, O 2.41"], "heights_over_the_clean_slab's_highest_atom_but_H_ang": [1.25, 1.29, 1.23], "slab_bonds_parted": {"H–Si": 3}, "largest_move_of_a_slab_atom_but_H_ang": 0.45, "bader_charge_e": -1.65, "atoms'_Hirshfeld_moments_muB": [0.3, 0.3, 0.3], "moment_of_the_cell_muB": 1.0, "highest_filled_and_lowest_empty_level_on_the_mesh_from_the_vacuum_eV": [-4.9, -4.32], "binding_within_the_cluster_lifted_off_and_frozen_eV": 7.0, "binding_of_that_frozen_cluster_to_the_slab_eV": 8.13, "distance_to_its_periodic_image_ang": 9.6, "atoms_from_its_middle_ang": ["Ir -1.87 1.54 -0.01", "Ir 0.09 0.10 0.03", "Ir 1.78 -1.65 -0.02"], "nearest_slab_atoms_ang": ["H 0.88 0.78 1.17", "H -2.76 0.82 1.04", "H 0.91 -2.44 0.99", "Si 0.98 -2.86 -1.74", "Si -2.76 0.36 -1.70", "Si 0.88 1.65 -1.42", "O 3.25 -0.63 -1.64", "O -0.46 2.61 -1.71", "H 4.59 -1.90 0.01", "H -2.80 4.33 -0.05", "O -1.93 -1.05 -1.88", "O 1.39 -1.93 -3.06", "O -2.41 1.29 -3.03", "O 1.24 0.76 -2.76", "Si -1.58 2.68 -2.91", "Si 2.19 -0.53 -2.93", "O 1.76 -4.29 -1.88", "Si 4.73 -1.33 -1.34"]}}, "lone_adatom": {"binding_against_the_free_atom_eV": {"r²SCAN+rVV10": 3.55, "PBEsol": 4.14, "rev-vdW-DF2": 3.56}, "in_r²SCAN+rVV10": {"each_atom's_nearest_in_the_slab_ang": ["H 1.56, Si 2.22, O 2.42"], "heights_over_the_clean_slab's_highest_atom_but_H_ang": [0.86], "slab_bonds_parted": {"H–Si": 1}, "largest_move_of_a_slab_atom_but_H_ang": 0.53, "bader_charge_e": -0.51, "atoms'_Hirshfeld_moments_muB": [0.9], "moment_of_the_cell_muB": 1.0, "highest_filled_and_lowest_empty_level_on_the_mesh_from_the_vacuum_eV": [-5.59, -3.77]}}, "free_atom's_unpaired_electrons": {"r²SCAN+rVV10": 3.0, "PBEsol": 3.0, "rev-vdW-DF2": 3.0, "HSE06+D3(BJ)": 3.0}, "bulk_metal_cohesive_energy_eV": {"r²SCAN+rVV10": 7.58, "PBEsol": 8.38, "rev-vdW-DF2": 7.71}, "clean_slab_in_r²SCAN+rVV10": {"band_edges_from_the_vacuum_on_a_2x2_mesh_through_Gamma_eV": [-8.14, -0.75]}, "other_runs": "Those of the lone adatom, the clean slab and the other references are in this pair's record of two atoms, and each smaller cluster's in its own.", "notes_on_the_results": {"doubts": ["Under the lone adatom, a slab atom over 4.5 Å away moved by 0.4 Å, so its energy may include a change of the surface itself.", "On the learned potentials, bonds of the slab parted under 100% of the clusters of four that were let down on it. Such structures are many, so a lower one may well have been missed, for the lone adatom too."]}, "run_times": ["relaxations with a learned potential, and not DFT, 2 runs (107 atoms): 15 to 19 s each on one shared H100.", "search for a cluster's structures on the learned potential PET-MAD-S v1.6.0 (107 atoms): 1,424 s on 8 vCPUs (Intel Xeon).", "search for a cluster's structures on the learned potential PET-OMat-S v1.0.0 (107 atoms): 1,037 s on 8 vCPUs (Intel Xeon).", "r²SCAN+rVV10 points of a first look at a cluster, in the DFT code, 5 runs (107 atoms): 187 to 286 s each on 8 vCPUs (AMD EPYC, AMD EPYC 9755, Intel Xeon).", "r²SCAN+rVV10 points of a first look at a cluster (first steps chosen on PET-MAD-S v1.6.0, corrected to them), in the DFT code, 2 runs (107 atoms): 177 to 285 s each on 8 vCPUs (AMD EPYC, Intel Xeon).", "r²SCAN+rVV10 points of a first look at a cluster (first steps chosen on PET-OMat-S v1.0.0, corrected to them), in the DFT code, 2 runs (107 atoms): 156 to 353 s each on 8 vCPUs (AMD EPYC).", "r²SCAN+rVV10 points that relax a cluster, in the DFT code (107 atoms): 86 s on 8 vCPUs (AMD EPYC).", "r²SCAN+rVV10 points that relax a cluster (first steps chosen on PET-OMat-S v1.0.0, corrected to them), in the DFT code (107 atoms): 333 s on 8 vCPUs (AMD EPYC 9755).", "r²SCAN+rVV10 points that relax a cluster (first steps chosen on PET-MAD-S v1.6.0, corrected to them), in the DFT code (107 atoms): 309 s on 8 vCPUs (Intel Xeon).", "r²SCAN+rVV10 points that relax a cluster, with the search for lower states, in the DFT code (107 atoms): 492 s on 16 vCPUs (AMD EPYC).", "r²SCAN+rVV10 points that relax a cluster, with the search for lower states (first steps chosen on PET-OMat-S v1.0.0, corrected to them), in the DFT code (107 atoms): 537 s on 16 vCPUs (Intel Xeon).", "PBEsol points that relax a cluster, with the search for lower states, in the DFT code (107 atoms): 309 s on 16 vCPUs (Intel Xeon).", "rev-vdW-DF2 points that relax a cluster, with the search for lower states, in the DFT code (107 atoms): 240 s on 16 vCPUs (AMD EPYC).", "r²SCAN+rVV10 single points of a cluster lifted off its slab, with the search for lower states, in the DFT code (3 atoms): 998 s on 8 vCPUs (AMD EPYC 9755)."]}